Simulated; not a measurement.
{"formula": "TaNi12Si3", "space_group": "P4/mmm", "property": "Bader charges", "method": {"name": "r²SCAN, with Bader's analysis of the density", "program": "our DFT code", "known_error": "In our tests on over 100 crystals, our DFT code's and VASP's mean charges of an element differed by 0.01 e in the median, and by about 0.3 e at most, in perchlorates, where our DFT code's match a calculation with all the electrons."}, "notes": ["Sites are numbered by element in the order of the structure's list, and are given only where an element's atoms differ by 0.05 e or more.", "A Bader charge is not an oxidation state: in a salt it's usually smaller, and in an alloy it also counts how the atoms share the space.", "Our own script averages the atoms' charges, and gives any maximum of the density on a bond between two like atoms of a non-metal or metalloid to those atoms.", "Electrons between the atoms, as in an electride, count as an atom's unless the density has a maximum there.", "The values leave out spin–orbit coupling."], "values": {"mean_charges_e": {"Ta": 1.37, "Ni": -0.22, "Si": 0.41}, "charges_of_unlike_sites_e": {"Ni1": -0.46, "Ni2": -0.12, "Ni3": -0.13, "Ni4": -0.27, "Ni5": -0.16}, "mean_basin_volumes_Å3": {"Ta": 11.9, "Ni": 10.7, "Si": 11.0}}, "structure": {"cell": {"a": 3.522, "c": 13.948}, "sites": [["Ta", "1a", 0, 0, 0], ["Ni", "1c", 0.5, 0.5, 0], ["Ni", "1d", 0.5, 0.5, 0.5], ["Ni", "2h", 0.5, 0.5, 0.2549], ["Ni", "4i", 0, 0.5, 0.1326], ["Ni", "4i", 0, 0.5, 0.3775], ["Si", "1b", 0, 0, 0.5], ["Si", "2g", 0, 0, 0.2583]], "relaxed_in": "r²SCAN", "starting_structure": "a guess, made by putting other elements into a known structure and scaling its cell"}, "ground_state": {"method": "r²SCAN", "program": "our DFT code", "energy_above_hull_meV_per_atom": 10, "magnetic_order": "none"}, "run_times": {"this_property": ["Our DFT code, r²SCAN single point with Bader charges (16 atoms, 1,200 k-points): 51 s on 16 vCPUs (Intel Xeon)."]}}